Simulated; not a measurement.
{"series": "Single impacts of H on bare Si(100), with buckled dimers (p(2×2)), after adding 13.5 F per nm², along the normal, aimed at a point 0.1 Å from the highest Si atom", "what_changes": "the impact's energy", "about": "These values are gathered from the members' own records, and the series may have further members that aren't given here. A pair of members is compared in the methods that have both. The methods disagree on it if two put it in opposite orders, each by more than any stated margin, and it's otherwise too close to tell if one is within that margin. Signs are counted likewise. A percentage is null where the mean size is within the margin. Agreement between methods doesn't show that they're right.", "quantities": [{"quantity": "the share of its energy that the projectile takes away, in %", "methods_and_checks": ["Each value is from one trajectory of a neutral atom into a slab at rest, by Born–Oppenheimer dynamics in VASP in the functional that is named. It hasn't been checked against measurements. The periodic cells are small, which can change what leaves and the damage. Such cells were tested against much larger ones with Ar, on a learned potential. Where either cell lost an atom off its top, both lost as many in about 70%. The counts of broken bonds differed by 28% of their mean. Bonds are judged by distance."], "members": [{"member": "5 eV", "note": "In r²SCAN: The H is reflected, and keeps 4.46 eV (89.2% of its energy). Nothing else leaves within 85 fs. No bond is left broken or new.", "r²SCAN": 89.2}, {"member": "25 eV", "note": "In r²SCAN: The H is reflected, and keeps 21.88 eV (87.5% of its energy). Nothing else leaves within 75 fs. No bond is left broken or new. Its own record lists a doubt.", "r²SCAN": 87.5}]}, {"quantity": "the projectile's greatest depth beneath the host's highest atom, in Å", "methods_and_checks": ["Each value is from one trajectory of a neutral atom into a slab at rest, by Born–Oppenheimer dynamics in VASP in the functional that is named. It hasn't been checked against measurements."], "members": [{"member": "5 eV", "r²SCAN": -1.1}, {"member": "25 eV", "note": "Its own record lists a doubt.", "r²SCAN": -0.69}]}, {"quantity": "the greatest kinetic energy of any of the slab's atoms, in eV", "methods_and_checks": ["Each value is from one trajectory of a neutral atom into a slab at rest, by Born–Oppenheimer dynamics in VASP in the functional that is named. It hasn't been checked against measurements."], "members": [{"member": "5 eV", "r²SCAN": 0.24}, {"member": "25 eV", "note": "Its own record lists a doubt.", "r²SCAN": 2.8}]}, {"quantity": "the potential energy at the step with the greatest force on the projectile, in eV", "methods_and_checks": ["Single points in VASP on structures from one r²SCAN trajectory for each member, counted from the slab at rest and the projectile far away. All the methods share those structures, and what an impact leaves is partly chance, so their agreement doesn't make a jump between members a trend. No such energy has been checked against a measurement."], "members": [{"member": "5 eV", "r²SCAN": 4.17, "r²SCAN+rVV10": 4.14, "PBEsol": 3.97, "RPBE": 4.3}, {"member": "25 eV", "note": "Its own record lists a doubt.", "r²SCAN": 24.22, "r²SCAN+rVV10": 24.2, "PBEsol": 23.97, "RPBE": 24.37}], "agreement": {"margin": 0.2, "all methods": {"on_each_member's_sign": {"agree": 2, "disagree": 0}, "on_each_pair's_order": {"agree": 1, "disagree": 0}}, "r²SCAN+rVV10 against r²SCAN": {"on_each_member's_sign": {"agree": 2, "disagree": 0}, "on_each_pair's_order": {"agree": 1, "disagree": 0}, "mean_difference": -0.025, "mean_absolute_difference_as_percent_of_the_mean_size": 0.2, "mean_absolute_difference_in_changes_between_members_as_percent_of_their_mean_size": 0.0}, "PBEsol against r²SCAN": {"on_each_member's_sign": {"agree": 2, "disagree": 0}, "on_each_pair's_order": {"agree": 1, "disagree": 0}, "mean_difference": -0.225, "mean_absolute_difference_as_percent_of_the_mean_size": 1.6, "mean_absolute_difference_in_changes_between_members_as_percent_of_their_mean_size": 0.2}, "RPBE against r²SCAN": {"on_each_member's_sign": {"agree": 2, "disagree": 0}, "on_each_pair's_order": {"agree": 1, "disagree": 0}, "mean_difference": 0.14, "mean_absolute_difference_as_percent_of_the_mean_size": 1.0, "mean_absolute_difference_in_changes_between_members_as_percent_of_their_mean_size": 0.1}}}]}